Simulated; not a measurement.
{"property": "local vibrational modes of a defect", "host": "wurtzite AlN", "formula": "AlN", "defect": "N on a site of Al", "symbol": "N_Al", "charge": "+1", "space_group_of_the_host": "P6_3mc", "series": ["Local modes of an atom on a site of Al in wurtzite AlN", "Local modes of N_Al in wurtzite AlN, by charge", "Local modes of N_Al(+1) across hosts"], "method": "Every value is calculated by DFT, and not measured, in the plane-wave PAW program VASP 6.6.1, and is in the meta-GGA r²SCAN unless it's under another method's name. The cell has 72 sites, on the lattice of r²SCAN in our DFT code, with one mean-value k-point, a cutoff of 500 eV and the PAW files Al and N_GW_new. Its charge has a uniform background, and its forces no correction for that. Each run began with a rough one in PBEsol, from neutral atoms, whose mismatch in charge can set off a BRMIX warning there. The form and spin that it starts from were the lowest at this charge in HSE06, in a search of many sites, shapes and spins in our DFT code, in which this charge is stable for some Fermi levels. That leaves out states whose carrier spreads into the host's bands. Such a search misses a lower form in about 4% of cases. r²SCAN relaxed that start, and moved the light atom (N#1) by ±0.02 Å along three axes. The other force constants began as the perfect supercell's in r²SCAN, with guessed springs for new bonds. Those that a local mode needs were then calculated, by further moves along it, until at least 95% of it lay along calculated moves. That analysis is by our own code. To compare methods, the screened hybrid HSE06 and the GGAs PBEsol and RPBE were each set to relax the defect in that cell, and to move one light atom there along its stiffest axis. All keep that one lattice. Each method's own would change its values. There is no dispersion term, spin–orbit coupling, temperature or zero-point expansion of the lattice.", "lab_check": "For modes of heavier atoms, r²SCAN passed a check against 45 measured lines in semiconductors, with none in an oxide. It found no mode for one. Its harmonic values of the rest were 2.0% off on average and 9% at worst, and its changes between defects in one host were 8% off, with the right sign in 269 of the 270 that were over 3%. HSE06 was about 2% off, and PBEsol and RPBE 3 to 4% too low. Over both H and heavier atoms, 45 isotope shifts were 4.6% off. Most of the measured lines were read in abstracts, reviews and tables, and no mode in a gap of the host's bands was among them.", "known_error": "In 95 defects in oxides, nitrides and other crystals with wide gaps, a cell of about twice this size changed local modes by 0.5% on average and 2.6% at most, but for one that relaxed otherwise. A 2×2×2 k-mesh changed those of about 120 defects by 0.2% on average and 3% at most. Harder PAW files at 950 eV changed 115 defects' modes by 0.5% on average and 7% at most. Moving every atom changed three defects' by at most 0.2%. A mode near a band's edge can count as local in one cell and not in another, and one can be missed if it's weakly localised, above all in a gap, or if it lies mostly on a displaced neighbour. Under 1,000 cm⁻¹ HSE06's values, which come from its forces, are now and then rough. ", "definitions": "A local mode here lies outside the perfect crystal's phonon bands (over 1% above their top, or in a gap and 2.5% clear of them), and has at least 30% of its kinetic energy on the light atoms and their neighbours. The defect's other atoms may have modes of their own, which are given apart, and only where they were calculated and lie over 2% above the bands. The point group is that of the atoms within about 3 Å of the defect, to 0.05 Å. Modes that it makes degenerate are given as one, at their mean, since the cell's shape and its k-points can split them, and can lower the point group too. Wavenumbers are harmonic unless they're called anharmonic, and are for each element's commonest isotope. Whether a mode shows in infrared absorption or Raman scattering isn't calculated. A light atom's force constants and own wavenumbers are with every other atom held, along its three principal axes, and aren't lines of a spectrum. Its quartiles are those of the wavenumbers among which its kinetic energy along that axis is shared once all atoms move. Inside the host's bands these are rough, since they rest mostly on the perfect crystal's force constants, and are no sharp lines. A small v is a vacancy.", "structure_in_r²SCAN": {"shape": "One N lies 0.32 Å from a 4-fold site of Al, with 3 N at 1.51 Å.", "point_group": "Cs", "atoms_Å": {"N#1": "0.000 0.000 0.000", "N#2": "-0.145 -0.083 1.498", "N#3": "-0.147 1.389 -0.568", "N#4": "1.133 -0.824 -0.570", "N#5": "-1.970 -1.143 -0.758"}, "largest_force_left_eV/Å": 0.009}, "electrons_in_r²SCAN": {"net_spin_μB": 1, "moments_in_the_atoms'_spheres_μB": {"N#1": 0.38, "N#5": 0.26}, "least_gap_within_one_spin_at_the_k_point_eV": 1.82, "energies_of_other_net_spins_above_it_unrelaxed_eV": {"3 μB": 3.44}}, "top_of_the_host's_phonon_bands_in_r²SCAN": "898 cm⁻¹, from the force constants of a perfect cell of 160 sites. Those lack the long-range field of the longest longitudinal optical waves, which may lie higher, or in a gap. Without that field a gap among the optical bands can also close, and a mode in it then isn't listed.", "local_modes": "In r²SCAN none was found about N#1, whose motion is shared among the host's own modes, or only weakly localised.", "light_atoms_in_r²SCAN": [{"atom": "N#1", "neighbours_Å": {"N#2": 1.507, "N#3": 1.508, "N#4": 1.512}, "principal_axes": [{"axis": "-0.23 -0.27 0.94", "force_constant_eV/Å²": 22.7, "own_wavenumber_cm⁻¹": 664, "quartiles_cm⁻¹": [450, 720, 780]}, {"axis": "-0.53 0.84 0.11", "force_constant_eV/Å²": 21.8, "own_wavenumber_cm⁻¹": 651, "quartiles_cm⁻¹": [450, 590, 790]}, {"axis": "0.82 0.47 0.34", "force_constant_eV/Å²": 11.1, "own_wavenumber_cm⁻¹": 464, "quartiles_cm⁻¹": [290, 400, 510]}]}], "own_wavenumber_of_N#1_along_its_stiffest_axis": {"by_method_cm⁻¹": {"r²SCAN": 664, "HSE06": 808, "PBEsol": 715, "RPBE": 659}, "methods'_range_as_%_of_their_mean": 20.9}, "bonds_by_method_Å": {"mean from N#1 to N#2, N#3 and N#4": {"r²SCAN": 1.509, "HSE06": 1.448, "PBEsol": 1.476, "RPBE": 1.506}}, "host_crystal": {"primitive_cell_Å": ["3.1071 0.0000 0.0000", "-1.5536 2.6908 0.0000", "0.0000 0.0000 4.9789"], "supercell_matrices": {"72 sites": [[-3, -1, -1], [3, 1, -1], [0, -3, 1]]}}, "run_times": ["r²SCAN relaxation, force constants and local modes, in VASP, in the small cell (72 atoms): 7,486 s on 16 vCPUs (AMD EPYC).", "HSE06 relaxation and displacements, in VASP, in the small cell (72 atoms): 1,135 s on 32 vCPUs (Intel Xeon).", "PBEsol relaxation and displacements, in VASP, in the small cell (72 atoms): 305 s on 16 vCPUs (AMD EPYC).", "RPBE relaxation and displacements, in VASP, in the small cell (72 atoms): 231 s on 16 vCPUs (Intel Xeon).", "r²SCAN single point at another spin, in VASP, in the small cell (72 atoms): 72 s on 16 vCPUs (Intel Xeon)."]}